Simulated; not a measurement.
{"series": "The clean faces of Ru in P6_3/mmc (194)", "what_changes": "the face and its ending", "about": "These values are gathered from the members' own records, and the series may have further members that aren't given here. A pair of members is compared in the methods that have both. The methods disagree on it if two put it in opposite orders, each by more than any stated margin, and it's otherwise too close to tell if one is within that margin. Signs are counted likewise. A percentage is null where the mean size is within the margin. Agreement between methods doesn't show that they're right.", "quantities": [{"quantity": "the surface energy, in J/m²", "methods_and_checks": ["Plane-wave PAW DFT, with no Hubbard U or spin–orbit coupling. rev-vdW-DF2 made the structures, and the other functionals are single points on those. Each energy had a search for lower electronic states, and is extrapolated to no smearing. optB88-vdW is close kin to rev-vdW-DF2, so their agreement shows little, and RPBE has no dispersion, which leaves layered and molecular crystals strained or unbound. Each slab is at least 12 Å thick, with the same ending on both sides and its middle held, and was shaken and relaxed in the face's smallest cell, so no larger reconstruction was searched. optB88-vdW and RPBE have spin on a slab only where rev-vdW-DF2 found a moment. Only the close-packed face and one stepped face were tried. The indices are those of a cell with sides of 2.711, 2.711 and 4.276 Å. These surface energies and work functions haven't been checked against measurements."], "members": [{"member": "(0001), whose outer planes as cut, with their depths in Å, are Ru 0.0; Ru 2.1; Ru 4.3; Ru 6.4", "rev-vdW-DF2": 2.98, "r²SCAN+rVV10": 3.24, "optB88-vdW": 2.81, "RPBE": 2.38}, {"member": "(10-15), ending 2, whose outer planes as cut, with their depths in Å, are Ru 0.0; Ru 0.1; Ru 0.8; Ru 0.9", "rev-vdW-DF2": 3.34, "r²SCAN+rVV10": 3.63, "optB88-vdW": 3.15, "RPBE": 2.71}, {"member": "(10-15), ending 1, whose outer planes as cut, with their depths in Å, are Ru 0.0; Ru 0.7; Ru 0.8; Ru 1.5", "rev-vdW-DF2": 3.35, "r²SCAN+rVV10": 3.63, "optB88-vdW": 3.15, "RPBE": 2.71}], "agreement": {"margin": 0.03, "all methods": {"on_each_member's_sign": {"agree": 3, "disagree": 0}, "on_each_pair's_order": {"agree": 2, "disagree": 0, "too_close_to_tell": 1}}, "r²SCAN+rVV10 against rev-vdW-DF2": {"on_each_member's_sign": {"agree": 3, "disagree": 0}, "on_each_pair's_order": {"agree": 2, "disagree": 0, "too_close_to_tell": 1}, "mean_difference": 0.277, "mean_absolute_difference_as_percent_of_the_mean_size": 8.6, "mean_absolute_difference_in_changes_between_members_as_percent_of_their_mean_size": 8.1}, "optB88-vdW against rev-vdW-DF2": {"on_each_member's_sign": {"agree": 3, "disagree": 0}, "on_each_pair's_order": {"agree": 2, "disagree": 0, "too_close_to_tell": 1}, "mean_difference": -0.187, "mean_absolute_difference_as_percent_of_the_mean_size": 5.8, "mean_absolute_difference_in_changes_between_members_as_percent_of_their_mean_size": 8.1}, "RPBE against rev-vdW-DF2": {"on_each_member's_sign": {"agree": 3, "disagree": 0}, "on_each_pair's_order": {"agree": 2, "disagree": 0, "too_close_to_tell": 1}, "mean_difference": -0.623, "mean_absolute_difference_as_percent_of_the_mean_size": 19.3, "mean_absolute_difference_in_changes_between_members_as_percent_of_their_mean_size": 10.8}}}]}